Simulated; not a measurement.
{"formula": "Al2SbSe4", "space_group": "P4/nnc", "property": "orbital make-up of the electronic states", "method": {"name": "r²SCAN+rVV10, with Löwdin's projections of the states", "program": "our DFT code", "known_error": "In our tests on 61 crystals, our DFT code and VASP agreed within 0.05 eV on a centre and 1 point on a share nine times in ten, but another choice of orbitals often changes a share by 10 to 60% of itself, and typically moves a centre by 0.1 eV, or by 0.3 for an early metal's d and 0.7 for a metal's p."}, "notes": ["Our DFT code projects the states on free atoms' orbitals, made orthogonal by Löwdin's method, and our own script averages over energy, so counts and shares are approximate.", "A shell's centre is the mean energy of the middle 80% of its filled states, over all its element's atoms, and its marks are the means around their 10% and 90% points. Its count includes its share of the bonds, so a formally empty shell has one too.", "Energies are from the valence-band top, and states are counted down to −17 eV. A shell may have gaps between its marks, so its centre is a mean and needn't be a level. Weight in a distant band can pull a mark far out, and the centre too.", "The shares of the highest filled and the lowest empty state are means over any states that are degenerate with them. Those within 0.3 eV can differ, since a flatter band nearby can outweigh that state.", "The rest of the states lies in shells that aren't named, such as most elements' outer s, or in no orbital, as between the atoms.", "These states are calculated without spin–orbit coupling, which would split Sb 5p and Se 4p.", "The remaining notes are on the crystal's structure and ground state.", "The gap in r²SCAN+rVV10 is typically 20 to 30% too narrow, by our tests.", "With spin–orbit coupling a gap in r²SCAN+rVV10 is usually too narrow, so it needn't be nearer the real one than the gap without."], "caution": "The crystal's structure or ground state is in some doubt; see the notes after the results.", "structure": {"origin_choice": 2, "cell": {"a": 7.705, "c": 12.437}, "sites": [["Al", "4c", 0.25, 0.75, 0.75], ["Al", "4d", 0.25, 0.75, 0], ["Sb", "4e", 0.25, 0.25, 0.1278], ["Se", "16k", 0.0853, 0.5787, 0.6258]], "relaxed_in": "r²SCAN+rVV10", "starting_structure": "a guess, made by putting other elements into another crystal's structure, and relaxing or resizing it with learned potentials"}, "values": {"filled_shells": {"Al 3p": {"electrons_per_atom": 1.7, "centre_eV": null, "lower_mark_eV": null, "upper_mark_eV": -1.5}, "Sb 5s": {"electrons_per_atom": 1.9, "centre_eV": -7.83, "lower_mark_eV": -10.4, "upper_mark_eV": -1.0}, "Sb 5p": {"electrons_per_atom": 2.6, "centre_eV": -2.72, "lower_mark_eV": null, "upper_mark_eV": -0.6}, "Se 4p": {"electrons_per_atom": 4.6, "centre_eV": -2.35, "lower_mark_eV": -4.9, "upper_mark_eV": -0.7}}, "shares_within_0.3_eV_of_the_valence_band_top_percent": {"Se 4p": 71, "Sb 5p": 13, "Sb 5s": 11, "Al 3p": 2, "the rest": 3}, "shares_within_0.3_eV_of_the_conduction_band_bottom_percent": {"Sb 5p": 60, "Se 4p": 17, "Al 3p": 10, "Sb 5s": 2, "the rest": 12}, "shares_of_the_highest_filled_state_percent": {"Se 4p": 75, "Sb 5s": 12, "Sb 5p": 9, "Al 3p": 2, "the rest": 2}, "shares_of_the_lowest_empty_state_percent": {"Sb 5p": 47, "Se 4p": 20, "Al 3p": 14, "the rest": 19}}, "ground_state": {"method": "r²SCAN+rVV10", "program": "our DFT code", "energy_above_hull_meV_per_atom": 0, "magnetic_order": "none"}, "notes_on_the_results": {"notes": ["Part of Al 3p lies far down, among the s bands, which pull its lower mark down to −12.9 eV, and can pull its centre too, which comes out at −6.03 eV, so neither is given as a value.", "Part of Sb 5p lies far down, among the s bands, which pull its lower mark down to −7.7 eV, so that isn't given as a value.", "The remaining notes are on the crystal's structure and ground state.", "The ground state's band edges weren't searched for again with spin–orbit coupling, so its gap with that may be too wide."]}, "run_times": {"this_property": ["Our DFT code, r²SCAN+rVV10 single point with density of states (28 atoms, 48 k-points, 320-point k-mesh for the density of states): 69 s on 16 vCPUs (AMD EPYC)."]}}